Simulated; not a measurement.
{"material": "I4₁md NbAs(001) on P4₂/mnm MgF₂(100)", "family": "metals on semiconductors and insulators", "design": {"substrate": "MgF2", "film": "NbAs", "fit": 1}, "method": "One abrupt interface between two stoichiometric slabs in vacuum, at 0 K, with the film strained to the substrate. The bulk runs that line the slabs up are on that build too, but HSE06's edges are from an earlier one, and keep the places that they have there against the middle of r²SCAN+rVV10's gap. Indices are on the axes of each space group's standard setting. Each crystal was relaxed beforehand in r²SCAN+rVV10 in VASP. The learned potential PET-MAD ranked its faces and endings, and with D3 chose the arrangement, and but for magnetic metals and some other magnets set the film's thinning and inner displacements and each slab's far face, which DFT holds as they are. On earlier builds of our DFT code (PAW, 480 eV, dipole correction), r²SCAN+rVV10 first relaxed up to 6 Å on each side of the interface, and the same atoms of each slab alone, for up to three pairs of endings. The reported pair is the one that then had the highest work of separation less the cost of its two cuts, which is the potential's less what the bare slabs gain in DFT. The (001) of NbAs is cut with its metal outermost. Wherever its bare slab's outer plane isn't yet wholly of As, the method starts that slab again with its outer bilayer slid and turned over, so that each Nb lies over an atom of As in the next bilayer, and each As over one of Nb. The film is then joined to the substrate again. PET-MAD, with D3, tries 48 placings of the two relaxed slabs as rigid bodies, and r²SCAN+rVV10 relaxes the best. That cell ends 1.24 J/m² below the first, so it's reported, and its positions from the learned potential are that placing's. In the reported joined cell, NbAs's outer plane is wholly of As. The other bare slab is the search's own, and may not be its lowest. Band edges are those of the unstrained bulk crystals in HSE06, plus any spin–orbit shift, lined up by the atoms' potentials in each slab's middle, and followed to the interface along any field there.", "check_against_measurements": {"summary": "The barriers were compared with published measurements on 249 pairs, whatever face was measured and with a pair's two barriers related by its measured gap, and were 0.45 eV off for electrons and 0.53 for holes (root mean square), with the largest misses on wide gaps. Their differences between two substrates under one metal beat predicting none, though for electrons only narrowly without the gaps of over 5 eV, but those between two metals on one substrate didn't: they were 0.44 eV off against 0.38, though 70% of those measured at 0.2 eV or more had the right sign. The works were compared with those of 62 pairs, mostly from liquid drops on ceramics or glass and then raised by 28% (the median by which the solid metals' calculated surface energies exceed their liquids' measured surface tensions), and were 0.76 J/m² too high on average, most of all on nitrides, SiC and diamond, and their differences were worse than predicting none (1.04 against 0.54 J/m²). The dipole is unchecked. Where two metals' barriers were calculated to differ by 0.65 eV or more, the measured difference was typically a third of that, so a ranking of metals is the calculation's, and may not hold in real contacts. The 25 electron barriers that were calculated at 0.6 eV or less, with 1.5 eV or more for holes, were 0.5 eV too low on average. About a fifth of the library was added after this comparison: most of its magnets, ordered alloys and semimetals, every crystal of over 24 atoms, and those with Pr, Nd or a noble gas. Eleven electron barriers with those metals, seven of them Cr's, were then 0.77 eV off, or 0.43 without Cr on BN, which was 2.2 eV too low. Three more were stopped unfinished.", "properties": {"electron barrier": {"bar": "missed, with an error in a change of substrate of 0.63 eV, against a bar of 0.40 and 1.31 for predicting no change", "least_change_taken_as_resolved": "0.65 eV"}, "hole barrier": {"bar": "missed, with an error in a change of substrate of 0.80 eV, against a bar of 0.40 and 1.71 for predicting no change", "least_change_taken_as_resolved": "0.8 eV"}}, "failed": {"a barrier's change between two metals on one substrate": "an error of 0.44 eV, against a bar of 0.40 and 0.38 for predicting no change", "work of separation": "an error in a change of 1.04 J/m², against a bar of 0.45 and 0.54 for predicting no change"}}, "known_limit": "Against measurements of liquid metals on crystals with a gap, this method's works of separation did worse than predicting no change. They are those of ideal, clean faces, and can be many times the measured ones, above all on diamond, SiC and nitrides.", "warnings": ["Nothing tests how far the two crystals would react in time, or whether this interface could be grown. Other faces, endings or oxygen contents can give very different values."], "caution": "Some of these results are doubtful; see the notes after them.", "substrate": {"formula": "MgF2", "space_group": "P4_2/mnm", "lattice_lengths_A": [4.586, 4.586, 3.027], "face": "(100)", "cells_in_the_ending": 1, "outer_planes_before_relaxing": "F, Mg at 0.9 Å, F at 1.8 Å, F at 2.3 Å", "on_the_relaxed_bare_face": "each element's outermost atom lies at a depth of 0.0 Å for F and 1.0 Å for Mg", "hse06_gap_eV": 9.63, "r2scan_rvv10_gap_without_spin_orbit_coupling_eV": 8.14, "spin_orbit_coupling_included": false, "bare_ionisation_energy_eV": 11.58, "bare_electron_affinity_eV": 1.94}, "film": {"formula": "NbAs", "space_group": "I4_1md", "lattice_lengths_A": [3.454, 3.454, 11.718], "face": "(001)", "cells_in_the_ending": 1, "outer_planes_before_relaxing": "Nb, As at 1.0 Å, Nb at 2.9 Å", "on_the_relaxed_bare_face": "each element's outermost atom lies at a depth of 0.0 Å for As and 1.0 Å for Nb", "note": "The lattice lengths are the unstrained crystal's, and the bare levels the strained film's.", "bare_work_function_eV": 4.44}, "fit": "6 cells of NbAs(001) on 5 of MgF₂(100), with [2-10] along [012], in 69.4 Å² and 168 atoms; the film is strained by −1.0% and −2.0% in the plane and +1.7% along its normal", "values": {"electron_barrier_eV": 2.55, "hole_barrier_eV": 7.08, "work_of_separation_J_per_m2": 0.22, "shortest_distance_across_A": 2.99, "interface_dipole_eV": -0.06}, "standard_errors": {}, "definitions": {"electron_barrier_eV": "The substrate's conduction edge less the Fermi level.", "hole_barrier_eV": "The Fermi level less the substrate's valence edge.", "work_of_separation_J_per_m2": "The energy to part the interface into two relaxed slabs, with the film still strained.", "shortest_distance_across_A": "The shortest distance between an atom of the substrate and one of the film.", "interface_dipole_eV": "How far joining raises the film's levels against the substrate's, from where a common vacuum level puts them."}, "search": ["the learned potential PET-MAD, with D3's dispersion, relaxed 32 placings, and has a work of separation of 1.04 J/m² for the first joined cell, against its own bare slabs", "MgF₂ ends, before relaxing and in one cell of its face, in F, Mg at 0.9 Å, F at 1.8 Å, F at 2.3 Å", "NbAs ends, before relaxing and in one cell of its face, in Nb, As at 1.0 Å, Nb at 2.9 Å"], "other_endings": [], "bonding": "shortest distance across 2.99 Å (As–F, the film's atom first); contacts within 1.17 times their covalent radii and 0.7 Å of both atoms' shortest: none", "structure": {"cell_A": [[-6.053, 4.586, 0.0], [-3.027, -9.173, 0.0], [0.0, 0.0, 44.8]], "symbols": "F Mg F F Mg F F Mg F F Mg F F Mg F F Mg F F Mg F F Mg F F Mg F F Mg F F Mg F F Mg F F Mg F F Mg F F Mg F F Mg F F Mg F F Mg F F Mg F F Mg F F Mg F F Mg F F Mg F F Mg F F Mg F F Mg F F Mg F F Mg F F Mg F F Mg F F Mg F F Mg F F Mg F F Mg F F Mg F F Mg F F Mg F F Mg F F Mg F F Mg F As Nb As Nb As Nb As Nb As Nb As Nb As Nb As Nb As Nb As Nb As Nb As Nb As Nb As Nb As Nb As Nb As Nb As Nb As Nb As Nb As Nb As Nb As Nb As Nb", "substrate_atoms": 120, "positions_from_the_learned_potential_A": [[-6.05, -2.95, 7.07], [-4.54, -2.35, 8.05], [-6.05, -1.28, 8.9], [-4.54, -3.63, 9.51], [-6.05, -4.58, 10.39], [-4.54, -0.93, 11.28], [-6.05, -3.21, 11.8], [-4.54, -2.29, 12.7], [-6.05, -1.39, 13.6], [-4.54, -3.68, 14.09], [-6.05, -4.59, 14.99], [-4.54, -0.9, 15.9], [-6.05, -3.2, 16.38], [-4.54, -2.29, 17.29], [-6.05, -1.39, 18.19], [-4.54, -3.68, 18.67], [-6.05, -4.59, 19.58], [-4.54, -0.92, 20.48], [-6.05, -3.22, 21.0], [-4.54, -2.29, 21.9], [-6.05, -1.33, 22.76], [-4.54, -3.57, 23.38], [-6.05, -4.64, 24.23], [-4.54, -0.68, 25.19], [-6.05, 1.64, 7.07], [-4.54, 2.24, 8.05], [-6.05, 3.31, 8.9], [-4.54, 0.95, 9.51], [-6.05, 0.0, 10.39], [-7.57, -5.51, 11.28], [-6.05, 1.37, 11.8], [-4.54, 2.29, 12.7], [-6.05, 3.2, 13.6], [-4.54, 0.9, 14.09], [-6.05, -0.0, 14.99], [-7.57, -5.49, 15.9], [-6.05, 1.39, 16.38], [-4.54, 2.29, 17.29], [-6.05, 3.2, 18.19], [-4.54, 0.9, 18.67], [-6.05, -0.0, 19.58], [-7.57, -5.51, 20.48], [-6.05, 1.37, 21.0], [-4.54, 2.3, 21.9], [-6.05, 3.25, 22.76], [-4.54, 1.02, 23.38], [-6.05, -0.06, 24.23], [-7.57, -5.26, 25.19], [-3.03, -2.95, 7.07], [-1.51, -2.35, 8.05], [-3.03, -1.28, 8.9], [-1.51, -3.63, 9.51], [-3.03, -4.58, 10.39], [-1.51, -0.93, 11.28], [-3.03, -3.21, 11.8], [-1.51, -2.29, 12.7], [-3.03, -1.39, 13.6], [-1.51, -3.68, 14.09], [-3.03, -4.59, 14.99], [-1.51, -0.9, 15.9], [-3.03, -3.2, 16.38], [-1.51, -2.29, 17.29], [-3.03, -1.39, 18.19], [-1.51, -3.68, 18.67], [-3.03, -4.59, 19.58], [-1.51, -0.92, 20.48], [-3.03, -3.22, 21.0], [-1.51, -2.29, 21.9], [-3.03, -1.33, 22.76], [-1.51, -3.57, 23.38], [-3.03, -4.64, 24.23], [-1.51, -0.68, 25.19], [-3.03, 1.64, 7.07], [-4.54, -6.94, 8.05], [-6.05, -5.86, 8.9], [-1.51, 0.95, 9.51], [-3.03, 0.0, 10.39], [-4.54, -5.51, 11.28], [-3.03, 1.37, 11.8], [-4.54, -6.88, 12.7], [-6.05, -5.97, 13.6], [-1.51, 0.9, 14.09], [-3.03, 0.0, 14.99], [-4.54, -5.49, 15.9], [-3.03, 1.39, 16.38], [-4.54, -6.88, 17.29], [-6.05, -5.97, 18.19], [-1.51, 0.9, 18.67], [-3.03, 0.0, 19.58], [-4.54, -5.51, 20.48], [-3.03, 1.37, 21.0], [-4.54, -6.87, 21.9], [-6.05, -5.92, 22.76], [-1.51, 1.02, 23.38], [-3.03, -0.06, 24.23], [-4.54, -5.26, 25.19], [-3.03, -7.53, 7.07], [-7.57, -2.35, 8.05], [-3.03, -5.86, 8.9], [-7.57, -3.63, 9.51], [-3.03, -9.17, 10.39], [-7.57, -0.93, 11.28], [-3.03, -7.8, 11.8], [-7.57, -2.29, 12.7], [-3.03, -5.97, 13.6], [-7.57, -3.68, 14.09], [0.0, 0.0, 14.99], [-7.57, -0.9, 15.9], [-3.03, -7.78, 16.38], [-7.57, -2.29, 17.29], [-3.03, -5.97, 18.19], [-7.57, -3.68, 18.67], [0.0, 0.0, 19.58], [-7.57, -0.92, 20.48], [-3.03, -7.81, 21.01], [-7.57, -2.29, 21.9], [-3.03, -5.92, 22.76], [-7.57, -3.57, 23.38], [-6.05, 4.53, 24.23], [-7.57, -0.67, 25.19], [-2.84, -4.32, 37.73], [-6.62, -0.49, 36.76], [-1.32, -3.55, 34.77], [-2.08, -5.84, 33.77], [-6.62, -0.49, 31.82], [-2.84, -4.31, 30.83], [-2.84, -4.31, 28.02], [-2.08, -2.02, 29.06], [-1.33, 0.27, 37.73], [-8.13, -5.08, 36.76], [-2.84, -8.14, 34.77], [-0.57, -1.25, 33.77], [-8.13, -5.08, 31.82], [-1.32, 0.27, 30.83], [-7.38, -2.78, 28.02], [-3.59, -6.61, 29.06], [-5.87, -5.84, 37.73], [-3.59, -6.61, 36.76], [-4.35, -5.08, 34.77], [-5.11, -7.37, 33.77], [-3.59, -6.61, 31.82], [-5.86, -5.84, 30.83], [-4.35, -1.26, 28.02], [-8.13, -5.08, 29.06], [-7.38, -2.79, 37.73], [-5.11, -3.55, 36.76], [-5.86, -2.02, 34.77], [-6.62, -4.31, 33.77], [-5.11, -3.55, 31.82], [-7.38, -2.78, 30.83], [-1.32, 0.27, 28.02], [-6.62, -0.49, 29.06], [-4.35, -1.26, 37.73], [-2.08, -2.02, 36.76], [-2.84, -0.49, 34.77], [-3.59, -2.78, 33.77], [-2.08, -2.02, 31.82], [-4.35, -1.25, 30.83], [-5.86, -5.84, 28.02], [-3.59, 1.04, 29.06], [-5.87, 1.8, 37.73], [-3.59, 1.04, 36.76], [-4.35, 2.57, 34.77], [-5.11, 0.27, 33.77], [-3.59, 1.04, 31.82], [-5.86, 1.8, 30.83], [-5.86, 1.8, 28.02], [-5.11, -3.55, 29.06]], "relaxed_positions_A": [[-6.05, -2.95, 7.07], [-4.54, -2.35, 8.05], [-6.05, -1.28, 8.9], [-4.54, -3.63, 9.51], [-6.05, -4.58, 10.39], [-4.54, -0.93, 11.28], [-6.05, -3.21, 11.8], [-4.54, -2.29, 12.7], [-6.05, -1.39, 13.6], [-4.54, -3.68, 14.09], [-6.05, -4.59, 14.99], [-4.54, -0.9, 15.9], [-6.05, -3.2, 16.38], [-4.54, -2.29, 17.29], [-6.05, -1.39, 18.19], [-4.54, -3.68, 18.67], [-6.05, -4.59, 19.58], [-4.54, -0.93, 20.47], [-6.06, -3.23, 21.01], [-4.54, -2.29, 21.9], [-6.06, -1.32, 22.74], [-4.54, -3.55, 23.41], [-6.06, -4.63, 24.23], [-4.54, -0.72, 25.12], [-6.05, 1.64, 7.07], [-4.54, 2.24, 8.05], [-6.05, 3.31, 8.9], [-4.54, 0.95, 9.51], [-6.05, 0.0, 10.39], [-7.57, -5.51, 11.28], [-6.05, 1.37, 11.8], [-4.54, 2.29, 12.7], [-6.05, 3.2, 13.6], [-4.54, 0.9, 14.09], [-6.05, 0.0, 14.99], [-7.57, -5.49, 15.9], [-6.05, 1.39, 16.38], [-4.54, 2.29, 17.29], [-6.05, 3.2, 18.19], [-4.54, 0.9, 18.67], [-6.05, 0.0, 19.58], [-7.57, -5.51, 20.47], [-6.05, 1.36, 21.01], [-4.54, 2.3, 21.89], [-6.05, 3.26, 22.74], [-4.54, 1.04, 23.39], [-6.05, -0.04, 24.2], [-7.57, -5.27, 25.19], [-3.03, -2.95, 7.07], [-1.51, -2.35, 8.05], [-3.03, -1.28, 8.9], [-1.51, -3.63, 9.51], [-3.03, -4.58, 10.39], [-1.51, -0.93, 11.28], [-3.03, -3.21, 11.8], [-1.51, -2.29, 12.7], [-3.03, -1.39, 13.6], [-1.51, -3.68, 14.09], [-3.03, -4.59, 14.99], [-1.51, -0.9, 15.9], [-3.03, -3.2, 16.38], [-1.51, -2.29, 17.29], [-3.03, -1.39, 18.19], [-1.51, -3.68, 18.67], [-3.03, -4.59, 19.58], [-1.51, -0.93, 20.47], [-3.03, -3.23, 21.01], [-1.51, -2.29, 21.89], [-3.03, -1.32, 22.72], [-1.52, -3.56, 23.39], [-3.02, -4.64, 24.23], [-1.53, -0.8, 25.09], [-3.03, 1.64, 7.07], [-4.54, -6.94, 8.05], [-6.05, -5.86, 8.9], [-1.51, 0.95, 9.51], [-3.03, 0.0, 10.39], [-4.54, -5.51, 11.28], [-3.03, 1.37, 11.8], [-4.54, -6.88, 12.7], [-6.05, -5.97, 13.6], [-1.51, 0.9, 14.09], [-3.03, 0.0, 14.99], [-4.54, -5.49, 15.9], [-3.03, 1.39, 16.38], [-4.54, -6.88, 17.29], [-6.05, -5.97, 18.19], [-1.51, 0.9, 18.67], [-3.03, 0.0, 19.58], [-4.54, -5.51, 20.48], [-3.02, 1.36, 21.02], [-4.54, -6.87, 21.91], [-6.06, -5.91, 22.76], [-1.51, 1.04, 23.42], [-3.02, -0.06, 24.19], [-4.54, -5.31, 25.15], [-3.03, -7.53, 7.07], [-7.57, -2.35, 8.05], [-3.03, -5.86, 8.9], [-7.57, -3.63, 9.51], [-3.03, -9.17, 10.39], [-7.57, -0.93, 11.28], [-3.03, -7.8, 11.8], [-7.57, -2.29, 12.7], [-3.03, -5.97, 13.6], [-7.57, -3.68, 14.09], [0.0, 0.0, 14.99], [-7.57, -0.9, 15.9], [-3.03, -7.78, 16.38], [-7.57, -2.29, 17.29], [-3.03, -5.97, 18.19], [-7.57, -3.68, 18.67], [0.0, 0.0, 19.58], [-7.57, -0.93, 20.47], [-3.03, -7.81, 21.02], [-7.57, -2.29, 21.9], [-3.02, -5.91, 22.76], [-7.57, -3.56, 23.39], [-6.06, 4.52, 24.22], [-7.55, -0.71, 25.16], [-2.84, -4.32, 37.72], [-6.62, -0.49, 36.76], [-1.32, -3.55, 34.76], [-2.08, -5.84, 33.76], [-6.62, -0.49, 31.81], [-2.84, -4.31, 30.82], [-2.84, -4.31, 28.01], [-2.07, -2.02, 29.04], [-1.33, 0.27, 37.72], [-8.13, -5.08, 36.76], [-2.84, -8.14, 34.76], [-0.56, -1.26, 33.76], [-8.13, -5.08, 31.81], [-1.32, 0.27, 30.82], [-7.37, -2.78, 27.99], [-3.58, -6.6, 29.04], [-5.87, -5.85, 37.72], [-3.59, -6.61, 36.76], [-4.35, -5.08, 34.76], [-5.11, -7.37, 33.76], [-3.59, -6.61, 31.81], [-5.86, -5.84, 30.83], [-4.35, -1.26, 28.05], [-8.14, -5.08, 29.04], [-7.38, -2.79, 37.72], [-5.11, -3.55, 36.76], [-5.86, -2.02, 34.76], [-6.62, -4.31, 33.76], [-5.11, -3.55, 31.81], [-7.37, -2.78, 30.82], [-1.32, 0.28, 28.02], [-6.62, -0.49, 29.04], [-4.35, -1.26, 37.72], [-2.08, -2.02, 36.76], [-2.84, -0.49, 34.76], [-3.59, -2.78, 33.76], [-2.08, -2.02, 31.81], [-4.35, -1.26, 30.84], [-5.86, -5.85, 28.03], [-3.59, 1.04, 29.04], [-5.87, 1.8, 37.72], [-3.59, 1.03, 36.76], [-4.35, 2.56, 34.76], [-5.11, 0.27, 33.76], [-3.59, 1.04, 31.81], [-5.86, 1.8, 30.81], [-5.86, 1.8, 27.97], [-5.11, -3.55, 29.05]], "largest_force_eV_per_A": 0.024}, "notes_on_the_results": {"warnings": ["The joined cell has rearranged, moving an atom of Nb in NbAs by 2.1 Å, and another search could end elsewhere.", "Alone, the slab of NbAs has rearranged, moving an atom of Nb by 2.1 Å, much as in the joined cell. Its bare levels are that slab's, and the work is measured against it.", "The new slab is one more start, and not a search of the face's reconstructions, and the second joined cell is one more placing. A lower joined cell would have a higher work, and could have another line-up and dipole. The comparison with measurements had each search's own bare slabs and joined cell, so it doesn't test a work that is found this way."]}, "run_times": ["structure search with the learned potential PET-MAD and D3 (168 atoms): 223 s on 16 vCPUs (AMD EPYC).", "r²SCAN+rVV10 potentials and edges of a bulk crystal in our DFT code (6 atoms): 3 s on 16 vCPUs (AMD EPYC).", "HSE06 band edges of a bulk crystal in our DFT code (6 atoms): 5 s on 16 vCPUs (Intel Xeon).", "r²SCAN+rVV10 relaxation of a slab in our DFT code, 3 runs (48 to 168 atoms): 77 to 538 s each on 16 vCPUs (AMD EPYC, Intel Xeon).", "r²SCAN+rVV10 single point of a slab in our DFT code, 3 runs (48 to 168 atoms): 45 to 408 s each on 16 vCPUs (Intel Xeon).", "r²SCAN+rVV10 single point of a slab in our DFT code, 2 runs (168 atoms): 191 to 251 s each on 32 vCPUs (AMD EPYC, Intel Xeon).", "r²SCAN+rVV10 single point of a slab in our DFT code (120 atoms): 290 s on 16 vCPUs (Intel Xeon).", "r²SCAN+rVV10 single point of a slab in our DFT code, 2 runs (48 atoms): 37 to 59 s each on 8 vCPUs (AMD EPYC).", "potentials and band edges of a bulk crystal in our DFT code, in r²SCAN+rVV10 (6 atoms): 4 s on 16 vCPUs (Intel Xeon).", "r²SCAN+rVV10 relaxation of a slab in our DFT code (48 atoms): 75 s on 8 vCPUs (AMD EPYC).", "search of a film's placings with the learned potential PET-MAD and D3 (168 atoms): 82 s on 16 vCPUs (AMD EPYC).", "r²SCAN+rVV10 relaxation of a slab in our DFT code (168 atoms): 510 s on 16 vCPUs (Intel Xeon).", "HSE06 band edges of MgF₂, at listed points and over the zone, in our DFT code (6 atoms): 9 s on 16 vCPUs (AMD EPYC)."]}